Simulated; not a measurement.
{"subject": "a clean grain boundary", "material": "NiSi2 (fluorite)", "boundary": "Σ21 (111) twist boundary", "method": "Plane-wave PAW DFT in our DFT code, at 0 K, without vibrations or spin–orbit coupling. The cell is a periodic bicrystal of 168 atoms, with two equivalent boundaries about 13 Å apart. r²SCAN relaxed its atoms (to 0.01 eV/Å, from a shaken start in place of the program's test for saddles) and its third vector, with the other two held at r²SCAN's bulk lattice. The boundary's energy is the bicrystal's excess over the perfect crystal, on the same k-points in the plane. The work of separation is the energy to part one boundary into two faces in the same repeat, so it has no plastic work and no larger reconstruction. The faces are as the cut leaves them, and may keep part of the boundary. r²SCAN relaxed the faces on a coarser mesh, and their energy is on the bicrystal's. The values in PBEsol and RPBE are single points on r²SCAN's structures, scaled evenly to each method's own bulk volume. The bicrystal's mesh has 50 k-points, a Gaussian smearing of 0.15 eV is extrapolated to none, and the smooth cutoff's middle is 480 eV in r²SCAN, 450 eV in PBEsol and 450 eV in RPBE. The search for lower electronic states was on for these energies.", "search": "Potentials only proposed the structures. 2,207 trials, many with annealing, varied the grains' slide and the boundary's number of atoms, in one coincidence cell alone, at the crystal's own composition. Most ran on the learned potential NEP89, and the learned potential PET-MAD ranked the best. The first two searches, which were independent, ended on the same energy. r²SCAN relaxed 4 candidates, and this is the lowest that ended soundly, or the simplest within 0.003 J/m² plus 0.7% of it. The cut is the weakest that the potential found among 128 flat and wavy ones, with the two weakest compared in r²SCAN.", "lab_check": "Our energies of conducting compounds' boundaries have no lab check, as we found no usable measurement.", "our_tests": "These are of samples from all our crystals. Of 62 boundaries searched again, about three times as long and from other seeds, 4 fell by 3 to 5% in energy and no other by over 1%. In 30, grains 1.7 times as thick changed the energy by 1.3% on average (at most 6.5%), and the excess volume by 0.03 Å (10% of its mean). Relaxing 13 again, with no symmetry and the program's own tolerances and test for saddles, left 12 within 0.5%, while one grain of the other transformed. On six, VASP's r²SCAN was within 3% of our DFT code's in the work of separation, and in the energy within 4%, or 0.003 J/m² for a twin of 0.02.", "doubts": ["Its work of separation is an upper bound, as a larger repeat or a further search may find a weaker cut."], "geometry": {"disorientation_deg": 21.8, "lower_grain's_directions": {"x": "[5-4-1]", "y": "[12-3]"}, "r²SCAN_lattice_constants_A": [5.386, 5.386, 5.386], "in_series": ["twist on (111), at 21.8° (the twist angle)"]}, "boundary_energy_J_m2": {"r²SCAN": 0.736, "PBEsol": 0.778, "RPBE": 0.658}, "work_of_separation_J_m2": {"r²SCAN": 1.54, "PBEsol": 1.68, "RPBE": 1.11}, "agreement": "The methods agree on the sign of the boundary's energy, and span 16% of r²SCAN's value. The methods agree on the sign of the work of separation, and span 37% of r²SCAN's value.", "r²SCAN_plain_faces": {"about": "r²SCAN relaxed the perfect crystal's slab, 14 Å thick or more and in its smallest repeat, at the flat cut on this plane that the potential found weakest. Where the grains' planes differ, it's the mean of their two slabs. The work to those faces is the work of that cleaving less the boundary's energy.", "work_of_cleaving_the_perfect_crystal_J_m2": 2.27, "work_of_separation_to_those_faces_J_m2": 1.54}, "r²SCAN_form": {"about": "A bond joins unlike atoms within 2.92 Å, so any between like atoms go uncounted. An atom is disturbed if its nearest shells, of twelve or more atoms, lie, as a root mean square, over a tenth of the shortest bond from their places in either grain. A hole's radius is the distance from its middle to the nearest nucleus. Counts are for one boundary.", "excess_volume_A3_per_A2": 0.35, "repeat_in_coincidence_cells": 1, "repeat's_area_A2": 87.9, "the_boundary's_plane_is": "no mirror or glide plane", "disturbed_atoms_per_nm2": 47.8, "net_bonds_missing_per_nm2": 9.1, "bonds_cut_in_separation_per_nm2": 6.8, "shortest_distances_A": {"bicrystal": {"Ni–Ni": 3.48, "Ni–Si": 2.2, "Si–Si": 2.3}, "bulk": {"Ni–Ni": 3.81, "Ni–Si": 2.33, "Si–Si": 2.69}}, "roomiest_hole's_radius_A": {"bicrystal": 2.33, "bulk": 2.33}}, "r²SCAN_sites": {"about": "The 12 most disturbed of the boundary's unlike sites, and then the bulk's.", "columns": ["element", "height_over_the_boundary_A", "in_each_repeat", "bonds", "shortest_bond_A", "mean_bond_A", "voronoi_volume_A3", "bader_charge_e"], "rows": [["Si", 1.15, 2, 3, 2.34, 2.34, 15.9, 0.32], ["Si", 1.06, 6, 3, 2.33, 2.35, 15.5, 0.31], ["Ni", 2.0, 2, 7, 2.2, 2.29, 12.0, -1.03], ["Ni", 1.92, 6, 7, 2.23, 2.3, 12.1, -1.0], ["Si", 0.83, 6, 4, 2.31, 2.38, 14.9, 0.33], ["Si", 2.5, 6, 4, 2.26, 2.32, 13.8, 0.56], ["Si", 2.51, 6, 4, 2.27, 2.33, 13.7, 0.52], ["Ni", 1.57, 6, 8, 2.32, 2.38, 11.8, -0.74], ["Si", 2.26, 2, 4, 2.35, 2.37, 14.7, 0.41], ["Si", 4.2, 2, 4, 2.2, 2.3, 13.8, 0.6], ["Si", 3.96, 6, 4, 2.32, 2.35, 14.3, 0.43], ["Ni", 4.68, 2, 8, 2.32, 2.35, 11.3, -0.91], ["Ni", "bulk", null, 8, 2.33, 2.33, 11.0, -0.98], ["Si", "bulk", null, 4, 2.33, 2.33, 14.0, 0.49]]}, "r²SCAN_other_forms": [{"repeat_in_coincidence_cells": 1, "boundary_energy_J_m2": 0.836, "excess_volume_A3_per_A2": 0.33}, {"repeat_in_coincidence_cells": 1, "boundary_energy_J_m2": 0.884, "excess_volume_A3_per_A2": 0.27}], "r²SCAN_structure": {"about": "The relaxed bicrystal, in Cartesian Å. One boundary lies at z = 12.78, and the other at about 0.", "cell": [[8.726, 5.038, 0.0], [-8.726, 5.038, 0.0], [0.0, 1.46, 25.57]], "atoms": ["Si 0.70 4.43 0.83", "Si -1.70 1.27 0.83", "Si -6.48 5.79 0.83", "Si 4.72 3.66 1.05", "Si -0.43 7.76 1.05", "Si -3.04 5.12 1.06", "Si 3.33 7.19 1.15", "Ni 2.51 2.96 1.54", "Ni 0.07 10.02 1.56", "Ni -1.33 3.57 1.57", "Ni 1.26 6.40 1.90", "Ni 5.05 5.79 1.91", "Ni -5.05 4.34 1.92", "Ni -2.49 7.19 2.00", "Si 0.42 2.16 2.26", "Si 2.96 5.03 2.47", "Si 1.63 8.58 2.49", "Si -3.35 2.92 2.50", "Si -4.61 6.52 2.50", "Si 6.72 4.32 2.51", "Si -0.85 5.71 2.51", "Si 2.49 2.91 3.92", "Si 0.04 10.07 3.94", "Si -1.28 3.59 3.96", "Si 1.25 6.44 4.13", "Si 5.03 5.77 4.14", "Si -5.02 4.31 4.14", "Si -2.50 7.20 4.20", "Ni 0.42 2.18 4.68", "Ni 2.95 5.00 4.85", "Ni -4.64 6.50 4.86", "Ni 1.61 8.61 4.88", "Ni 6.73 4.33 4.88", "Ni -0.84 5.72 4.89", "Ni -3.32 2.90 4.89", "Si 0.85 4.30 5.57", "Si -6.71 5.75 5.58", "Si -1.63 1.46 5.58", "Si 3.31 7.19 5.59", "Si 4.62 3.60 5.61", "Si -2.94 5.06 5.62", "Si -0.42 7.88 5.70", "Si 0.42 2.19 7.08", "Si 2.94 5.02 7.17", "Si -4.62 6.48 7.17", "Si -3.31 2.89 7.19", "Si 1.63 8.61 7.20", "Si 6.71 4.32 7.21", "Si -0.85 5.77 7.21", "Ni 3.32 7.17 7.90", "Ni 0.84 4.35 7.90", "Ni -6.73 5.74 7.90", "Ni -1.61 1.47 7.91", "Ni 4.64 3.57 7.92", "Ni -2.95 5.07 7.93", "Ni -0.42 7.90 8.11", "Si 2.50 2.88 8.59", "Si 5.02 5.76 8.64", "Si -5.03 4.31 8.64", "Si -1.25 3.64 8.66", "Si 1.28 6.49 8.83", "Si -0.04 10.08 8.85", "Si -2.49 7.17 8.86", "Si 0.85 4.37 10.27", "Si -6.72 5.76 10.27", "Si 4.61 3.55 10.29", "Si 3.35 7.16 10.29", "Si 7.10 6.53 10.29", "Si -2.96 5.05 10.31", "Si -0.42 7.92 10.52", "Ni 2.49 2.88 10.79", "Ni 5.05 5.74 10.87", "Ni -5.05 4.28 10.87", "Ni -1.26 3.68 10.88", "Ni 1.33 6.51 11.21", "Ni -0.07 10.13 11.23", "Ni -2.51 7.12 11.24", "Si -3.33 2.89 11.63", "Si 3.04 4.96 11.73", "Si 0.43 2.32 11.73", "Si -4.72 6.42 11.74", "Si -2.25 9.32 11.95", "Si 1.70 8.81 11.96", "Si -0.70 5.64 11.96", "Si -0.70 10.20 13.61", "Si 1.70 7.03 13.61", "Si -2.25 6.52 13.62", "Si 4.01 4.39 13.83", "Si 0.43 3.45 13.84", "Si -5.69 5.85 13.84", "Si -3.33 2.88 13.94", "Ni -2.51 8.73 14.33", "Ni -0.07 5.71 14.34", "Ni 1.33 9.34 14.36", "Ni -1.26 2.09 14.69", "Ni 3.67 6.52 14.70", "Ni -3.67 5.07 14.70", "Ni 2.49 2.89 14.78", "Si -0.42 7.93 15.05", "Si 5.76 5.76 15.26", "Si -1.63 4.27 15.28", "Si 3.35 8.68 15.28", "Si -4.12 7.25 15.28", "Si 2.01 5.05 15.30", "Si 0.85 1.40 15.30", "Si -2.49 8.68 16.71", "Si -0.04 5.76 16.72", "Si 1.28 9.36 16.74", "Si -1.25 2.13 16.91", "Si 3.70 6.50 16.93", "Si -3.71 5.04 16.93", "Si 2.50 2.89 16.98", "Ni -0.42 7.94 17.46", "Ni 5.78 5.73 17.64", "Ni -4.09 7.23 17.65", "Ni -1.61 4.30 17.66", "Ni 2.00 5.06 17.67", "Ni -7.88 6.45 17.67", "Ni 3.32 8.67 17.67", "Si -0.85 10.07 18.36", "Si -2.02 6.48 18.36", "Si 1.63 7.23 18.37", "Si 5.41 7.92 18.37", "Si 4.11 4.33 18.40", "Si -5.79 5.79 18.40", "Si 0.42 3.58 18.49", "Si -0.42 7.96 19.87", "Si 5.79 5.75 19.95", "Si -4.11 7.21 19.96", "Si 3.31 8.66 19.98", "Si -1.63 4.30 19.99", "Si 2.02 5.05 19.99", "Si -7.88 6.50 20.00", "Ni 5.41 7.90 20.68", "Ni -0.84 10.12 20.68", "Ni -2.00 6.47 20.69", "Ni 1.61 7.23 20.69", "Ni 4.09 4.30 20.71", "Ni -5.78 5.80 20.72", "Ni 0.42 3.59 20.89", "Si -2.50 8.65 21.37", "Si 3.71 6.49 21.43", "Si -3.70 5.04 21.43", "Si 1.25 9.40 21.44", "Si -1.28 2.18 21.61", "Si 0.04 5.77 21.63", "Si 2.49 2.86 21.65", "Si -0.85 10.14 23.06", "Si -2.01 6.49 23.06", "Si 4.12 4.28 23.07", "Si 5.38 7.89 23.07", "Si 1.63 7.26 23.08", "Si -5.76 5.78 23.10", "Si 0.42 3.61 23.31", "Ni -2.49 8.65 23.57", "Ni 3.67 6.47 23.65", "Ni -3.67 5.01 23.66", "Ni 1.26 9.45 23.67", "Ni -1.33 2.20 24.00", "Ni 0.07 5.82 24.01", "Ni -6.22 7.85 24.03", "Si 3.33 8.66 24.42", "Si 5.69 5.69 24.51", "Si -0.43 8.08 24.52", "Si -4.01 7.15 24.52", "Si 2.25 5.01 24.74", "Si -8.02 6.37 24.74", "Si -1.70 4.50 24.74"]}, "run_times": ["search for the boundary's low forms, on the learned potential NEP89 (in LAMMPS) and the learned potential PET-MAD, 2 runs: 1,546 to 1,888 s each on 16 vCPUs (AMD EPYC).", "r²SCAN relaxation of the bulk, in our DFT code (3 atoms): 19 s on 16 vCPUs (AMD EPYC).", "r²SCAN relaxation of one form of the boundary, with single points of it and of the perfect crystal, in our DFT code, 4 runs (168 to 189 atoms): 410 to 959 s each on 32 vCPUs (Intel Xeon).", "r²SCAN single points of the bicrystal and the perfect crystal, in our DFT code, 3 runs (168 to 189 atoms): 528 to 2,372 s each on 32 vCPUs (AMD EPYC, Intel Xeon).", "search for the weakest cut, on the learned potential PET-MAD (168 atoms): 111 s on 16 vCPUs (Intel Xeon).", "r²SCAN relaxation and single point of the cleaved cell, in our DFT code, 2 runs (168 atoms): 920 to 998 s each on 32 vCPUs (AMD EPYC).", "PBEsol relaxation of the bulk, in our DFT code (3 atoms): 17 s on 16 vCPUs (AMD EPYC).", "PBEsol single points of the bicrystal and the perfect crystal, in our DFT code (168 atoms): 293 s on 32 vCPUs (AMD EPYC).", "PBEsol single point of the cleaved cell, in our DFT code (168 atoms): 182 s on 32 vCPUs (AMD EPYC).", "RPBE relaxation of the bulk, in our DFT code (3 atoms): 24 s on 16 vCPUs (AMD EPYC).", "RPBE single points of the bicrystal and the perfect crystal, in our DFT code (168 atoms): 240 s on 32 vCPUs (AMD EPYC).", "RPBE single point of the cleaved cell, in our DFT code (168 atoms): 485 s on 32 vCPUs (AMD EPYC 9755).", "search for the perfect crystal's weakest flat cut, on the learned potential PET-MAD (15 atoms): 20 s on 8 vCPUs (AMD EPYC).", "r²SCAN relaxation and single point of the cleaved cell, in our DFT code (15 atoms): 88 s on 8 vCPUs (AMD EPYC)."]}